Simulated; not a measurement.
{"material": "Pnma SnS(100) on P-4m2 Ga₂AsP(100) [zincblende (110)]", "family": "junctions of semiconductors and insulators", "design": {"substrate": "Ga2AsP", "film": "SnS", "fit": 1}, "method": "One abrupt interface between two stoichiometric slabs in vacuum, at 0 K, with the film strained to the substrate. Indices are on the axes of each space group's standard setting. Each crystal was relaxed beforehand in r²SCAN+rVV10 in VASP. The learned potential PET-MAD ranked its faces and endings, and with D3 chose the arrangement, and but for magnetic metals and some other magnets set the film's thinning and inner displacements and each slab's far face, which DFT holds as they are. r²SCAN+rVV10 in our DFT code (PAW, 480 eV, dipole correction) relaxed up to 6 Å on each side of the interface, and the same atoms of each slab alone, for up to three pairs of endings. The values are those of the pair with the highest work of separation less the cost of its two cuts, which is the potential's less what the bare slabs gain in DFT. Band edges are those of the unstrained bulk crystals in HSE06, plus any spin–orbit shift, lined up by the atoms' potentials in each slab's middle, and followed to the interface along any field there. The spin–orbit shifts of Ga₂AsP and SnS are from r²SCAN in VASP.", "check_against_measurements": {"summary": "The valence offsets were compared with published measurements on 103 pairs, whatever face was measured, and the conduction offsets on 40, many of them derived from measured gaps. They were 0.91 and 0.93 eV off (root mean square). Half of the valence offsets were within 0.38 eV, but 19 missed by over 1 eV, and the worst by 3.9 eV. Sorted afterwards, those with a face that is said to be made neutral by a partly filled plane, or with a warning of a field, did no better than predicting no change, and those with a gap of over 6 eV were about 1.2 eV off. The work and the dipole are unchecked. About a fifth of the library was added after this comparison: most of its magnets, ordered alloys and semimetals, every crystal of over 24 atoms, and those with Pr, Nd or a noble gas.", "properties": {"valence offset": {"bar": "missed, with a mean error in a change of 0.92 eV, against a bar of 0.35 and 1.76 for predicting no change", "least_change_taken_as_resolved": "0.95 eV"}, "conduction offset": {"bar": "missed, with a mean error in a change of 0.70 eV, against a bar of 0.35 and 1.42 for predicting no change", "least_change_taken_as_resolved": "0.95 eV"}}}, "warnings": ["Under this face, Ga₂AsP's ordered cell has planes with unlike shares of As and P, where a random alloy's are alike. So its bare levels and the values belong to this ordering and ending, and needn't be the alloy's.", "Ga₂AsP is a small ordered cell, which stands for a crystal whose mixed atoms are usually disordered. Its gap and band edges may differ from a random one's by a few tenths of an eV.", "Nothing tests how far the two crystals would react in time, or whether this interface could be grown. Other faces, endings or oxygen contents can give very different values."], "caution": "Some of these results are doubtful; see the notes after them.", "substrate": {"formula": "Ga2AsP", "space_group": "P-4m2", "lattice_lengths_A": [3.912, 3.912, 5.561], "face": "(100)", "cells_in_the_ending": 1, "outer_planes_before_relaxing": "GaP, GaAs at 2.0 Å", "on_the_relaxed_bare_face": "each element's outermost atom lies at a depth of 0.0 Å for P, 0.5 Å for Ga and 2.1 Å for As", "hse06_gap_eV": 1.76, "r2scan_rvv10_gap_without_spin_orbit_coupling_eV": 1.45, "spin_orbit_coupling_included": true, "bare_ionisation_energy_eV": 5.4, "bare_electron_affinity_eV": 3.64}, "film": {"formula": "SnS", "space_group": "Pnma", "lattice_lengths_A": [11.164, 3.962, 4.426], "face": "(100)", "cells_in_the_ending": 1, "outer_planes_before_relaxing": "Sn, S at 0.3 Å, S at 2.6 Å, Sn at 2.9 Å", "on_the_relaxed_bare_face": "each element's outermost atom lies at a depth of 0.0 Å for Sn and 0.4 Å for S", "note": "The lattice lengths are the unstrained crystal's, and the bare levels the strained film's.", "hse06_gap_eV": 1.13, "r2scan_rvv10_gap_without_spin_orbit_coupling_eV": 1.05, "spin_orbit_coupling_included": true, "bare_ionisation_energy_eV": 4.7, "bare_electron_affinity_eV": 3.57}, "fit": "5 cells of SnS(100) on 4 of Ga₂AsP(100), with [010] along [010], in 87.0 Å² and 176 atoms; the film is strained by +0.5% and −1.3% in the plane and +0.4% along its normal", "values": {"valence_offset_eV": -0.06, "conduction_offset_eV": -0.69, "work_of_separation_J_per_m2": 0.41, "shortest_distance_across_A": 2.31, "interface_dipole_eV": -0.77, "alignment": "between types I and II, as the two valence edges are nearly level"}, "standard_errors": {}, "definitions": {"valence_offset_eV": "The film's valence edge less the substrate's.", "conduction_offset_eV": "The film's conduction edge less the substrate's.", "work_of_separation_J_per_m2": "The energy to part the interface into two relaxed slabs, with the film still strained.", "shortest_distance_across_A": "The shortest distance between an atom of the substrate and one of the film.", "interface_dipole_eV": "How far joining raises the film's levels against the substrate's, from where a common vacuum level puts them."}, "search": ["the learned potential PET-MAD, with D3's dispersion, relaxed 32 placings of 2 pairs of endings, and has a work of separation of 0.41 J/m² for this one", "Ga₂AsP ends, before relaxing and in one cell of its face, in GaP, GaAs at 2.0 Å", "SnS ends, before relaxing and in one cell of its face, in Sn, S at 0.3 Å, S at 2.6 Å, Sn at 2.9 Å", "Ga₂AsP's indices are on its ordered cell's axes, and its (100) is the (110) face of its parent zincblende"], "other_endings": ["in the same DFT with Ga₂AsP ending in GaAs, GaP at 2.0 Å, which ranks 0.10 J/m² behind: valence offset +0.48 eV, conduction offset −0.15 eV, dipole −0.21 eV and work of separation 0.31 J/m², with a bare ionisation energy of 5.39 eV for Ga₂AsP and S–As nearest across (its joined cell's furthest atom, of Ga, moved 0.62 Å)"], "bonding": "shortest distance across 2.31 Å (S–Ga, the film's atom first); contacts within 1.17 times their covalent radii and 0.7 Å of both atoms' shortest: S–Ga 2.3 per nm² at 2.31–2.36 Å, Sn–P 2.3 per nm² at 2.66–2.78 Å", "structure": {"cell_A": [[3.912, 0.0, 0.0], [0.0, 22.245, 0.0], [0.0, 0.0, 57.6]], "symbols": "Ga As Ga P Ga As Ga P Ga As Ga P Ga As Ga P Ga As Ga P Ga As Ga P Ga As Ga P Ga As Ga P Ga As Ga P Ga As Ga P Ga As Ga P Ga As Ga P Ga As Ga P Ga As Ga P Ga As Ga P Ga As Ga P Ga As Ga P Ga As Ga P Ga As Ga P Ga As Ga P Ga As Ga P Ga As Ga P Ga As Ga P Ga As Ga P Sn S S Sn Sn S S Sn Sn S S Sn Sn S S Sn Sn S S Sn Sn S S Sn Sn S S Sn Sn S S Sn Sn S S Sn Sn S S Sn Sn S S Sn Sn S S Sn Sn S S Sn Sn S S Sn Sn S S Sn Sn S S Sn Sn S S Sn Sn S S Sn Sn S S Sn Sn S S Sn", "substrate_atoms": 96, "positions_from_the_learned_potential_A": [[1.96, 4.55, 7.26], [0.0, 0.17, 6.53], [0.01, 1.43, 8.65], [1.96, 2.78, 8.8], [1.96, 4.15, 10.75], [0.0, 0.04, 10.69], [0.0, 1.44, 12.67], [1.96, 2.78, 12.67], [1.96, 4.12, 14.63], [0.0, 0.0, 14.63], [0.0, 1.44, 16.59], [1.96, 2.78, 16.59], [1.96, 4.12, 18.54], [0.0, 0.0, 18.54], [0.0, 1.44, 20.5], [1.96, 2.78, 20.5], [1.96, 4.12, 22.45], [0.0, 0.0, 22.45], [3.91, 1.42, 24.41], [1.95, 2.78, 24.42], [1.95, 4.11, 26.39], [3.9, 22.19, 26.38], [3.9, 1.75, 27.93], [1.94, 2.91, 28.44], [1.96, 10.11, 7.26], [0.0, 5.73, 6.53], [0.01, 7.0, 8.65], [1.96, 8.34, 8.8], [1.96, 9.71, 10.75], [0.0, 5.6, 10.69], [0.0, 7.0, 12.67], [1.96, 8.34, 12.67], [1.96, 9.68, 14.63], [0.0, 5.56, 14.63], [0.0, 7.0, 16.59], [1.96, 8.34, 16.59], [1.96, 9.68, 18.54], [0.0, 5.56, 18.54], [0.0, 7.0, 20.5], [1.96, 8.34, 20.5], [1.96, 9.68, 22.45], [0.0, 5.56, 22.45], [3.91, 7.01, 24.39], [1.95, 8.35, 24.41], [1.95, 9.72, 26.35], [3.9, 5.55, 26.38], [3.9, 7.33, 27.98], [1.95, 8.5, 28.41], [1.96, 15.67, 7.26], [0.0, 11.29, 6.53], [0.01, 12.56, 8.65], [1.96, 13.91, 8.8], [1.96, 15.27, 10.75], [0.0, 11.16, 10.69], [0.0, 12.56, 12.67], [1.96, 13.9, 12.67], [1.96, 15.24, 14.63], [0.0, 11.12, 14.63], [0.0, 12.56, 16.59], [1.96, 13.9, 16.59], [1.96, 15.24, 18.54], [0.0, 11.12, 18.54], [0.0, 12.56, 20.5], [1.96, 13.9, 20.5], [1.96, 15.24, 22.45], [0.0, 11.12, 22.45], [3.91, 12.54, 24.43], [1.95, 13.87, 24.37], [1.94, 15.24, 26.3], [3.9, 11.14, 26.43], [3.9, 12.65, 28.38], [1.94, 13.97, 28.26], [1.96, 21.23, 7.26], [0.0, 16.85, 6.53], [0.01, 18.12, 8.65], [1.96, 19.47, 8.8], [1.96, 20.83, 10.75], [0.0, 16.72, 10.69], [0.0, 18.12, 12.67], [1.96, 19.46, 12.67], [1.96, 20.81, 14.63], [0.0, 16.68, 14.63], [0.0, 18.12, 16.59], [1.96, 19.46, 16.59], [1.96, 20.81, 18.54], [0.0, 16.68, 18.54], [0.0, 18.12, 20.5], [1.96, 19.46, 20.5], [1.96, 20.81, 22.45], [0.0, 16.68, 22.45], [3.9, 18.12, 24.41], [1.95, 19.46, 24.4], [1.95, 20.74, 26.41], [3.9, 16.65, 26.32], [3.9, 18.12, 28.23], [1.94, 19.45, 28.37], [3.88, 18.13, 51.07], [1.92, 16.39, 50.71], [3.87, 18.6, 48.5], [1.92, 15.89, 48.15], [3.88, 16.95, 45.46], [1.92, 14.23, 45.1], [3.88, 16.45, 42.87], [1.92, 14.73, 42.51], [3.88, 18.07, 39.85], [1.92, 16.35, 39.5], [3.88, 18.57, 37.26], [1.93, 15.84, 36.91], [3.87, 17.27, 34.68], [1.92, 14.47, 34.12], [3.9, 16.85, 30.22], [1.95, 15.13, 30.64], [3.88, 0.34, 51.07], [1.92, 20.84, 50.71], [3.87, 0.8, 48.5], [1.92, 20.34, 48.15], [3.88, 21.4, 45.46], [1.92, 18.68, 45.1], [3.88, 20.9, 42.87], [1.92, 19.18, 42.51], [3.88, 0.28, 39.85], [1.92, 20.8, 39.5], [3.88, 0.77, 37.26], [1.93, 20.29, 36.91], [3.88, 21.51, 34.14], [1.92, 18.81, 34.07], [3.89, 21.21, 31.51], [1.94, 19.45, 31.13], [3.88, 4.79, 51.07], [1.92, 3.04, 50.71], [3.87, 5.25, 48.5], [1.92, 2.54, 48.15], [3.88, 3.6, 45.46], [1.92, 0.88, 45.1], [3.88, 3.11, 42.87], [1.92, 1.38, 42.51], [3.88, 4.73, 39.85], [1.92, 3.0, 39.5], [3.88, 5.22, 37.26], [1.93, 2.5, 36.91], [3.88, 3.7, 34.28], [1.93, 1.0, 33.94], [3.88, 3.27, 31.71], [1.93, 1.54, 31.34], [3.88, 9.24, 51.07], [1.92, 7.49, 50.71], [3.87, 9.7, 48.5], [1.92, 6.99, 48.15], [3.88, 8.05, 45.46], [1.92, 5.33, 45.1], [3.88, 7.56, 42.87], [1.92, 5.83, 42.51], [3.88, 9.18, 39.85], [1.92, 7.45, 39.5], [3.88, 9.67, 37.26], [1.93, 6.95, 36.91], [3.88, 8.32, 34.26], [1.93, 5.42, 33.93], [3.88, 7.63, 31.66], [1.93, 5.86, 31.35], [3.88, 13.68, 51.07], [1.92, 11.94, 50.71], [3.87, 14.15, 48.5], [1.92, 11.44, 48.15], [3.88, 12.5, 45.46], [1.92, 9.78, 45.1], [3.88, 12.01, 42.87], [1.92, 10.28, 42.51], [3.88, 13.62, 39.85], [1.92, 11.9, 39.5], [3.88, 14.12, 37.26], [1.93, 11.4, 36.91], [3.87, 12.89, 34.6], [1.93, 10.02, 33.94], [3.89, 11.8, 30.53], [1.93, 10.02, 31.0]], "relaxed_positions_A": [[1.96, 4.55, 7.26], [0.0, 0.17, 6.53], [0.01, 1.43, 8.65], [1.96, 2.78, 8.8], [1.96, 4.15, 10.75], [0.0, 0.04, 10.69], [0.0, 1.44, 12.67], [1.96, 2.78, 12.67], [1.96, 4.12, 14.63], [0.0, 0.0, 14.63], [0.0, 1.44, 16.59], [1.96, 2.78, 16.59], [1.96, 4.12, 18.54], [0.0, 0.0, 18.54], [0.0, 1.44, 20.5], [1.96, 2.78, 20.5], [1.96, 4.12, 22.45], [0.0, 0.0, 22.45], [3.91, 1.43, 24.42], [1.95, 2.79, 24.42], [1.95, 4.12, 26.39], [3.91, 22.19, 26.38], [3.9, 1.77, 27.91], [1.95, 2.93, 28.44], [1.96, 10.11, 7.26], [0.0, 5.73, 6.53], [0.01, 7.0, 8.65], [1.96, 8.34, 8.8], [1.96, 9.71, 10.75], [0.0, 5.6, 10.69], [0.0, 7.0, 12.67], [1.96, 8.34, 12.67], [1.96, 9.68, 14.63], [0.0, 5.56, 14.63], [0.0, 7.0, 16.59], [1.96, 8.34, 16.59], [1.96, 9.68, 18.54], [0.0, 5.56, 18.54], [0.0, 7.0, 20.5], [1.96, 8.34, 20.5], [1.96, 9.68, 22.45], [0.0, 5.56, 22.45], [3.91, 7.02, 24.41], [1.95, 8.36, 24.41], [1.95, 9.73, 26.36], [3.91, 5.56, 26.39], [3.91, 7.34, 28.0], [1.95, 8.51, 28.4], [1.96, 15.67, 7.26], [0.0, 11.29, 6.53], [0.01, 12.56, 8.65], [1.96, 13.91, 8.8], [1.96, 15.27, 10.75], [0.0, 11.16, 10.69], [0.0, 12.56, 12.67], [1.96, 13.9, 12.67], [1.96, 15.24, 14.63], [0.0, 11.12, 14.63], [0.0, 12.56, 16.59], [1.96, 13.9, 16.59], [1.96, 15.24, 18.54], [0.0, 11.12, 18.54], [0.0, 12.56, 20.5], [1.96, 13.9, 20.5], [1.96, 15.24, 22.45], [0.0, 11.12, 22.45], [3.91, 12.55, 24.43], [1.95, 13.88, 24.38], [1.95, 15.25, 26.31], [3.91, 11.15, 26.44], [3.9, 12.65, 28.4], [1.94, 13.96, 28.26], [1.96, 21.23, 7.26], [0.0, 16.85, 6.53], [0.01, 18.12, 8.65], [1.96, 19.47, 8.8], [1.96, 20.83, 10.75], [0.0, 16.72, 10.69], [0.0, 18.12, 12.67], [1.96, 19.46, 12.67], [1.96, 20.81, 14.63], [0.0, 16.68, 14.63], [0.0, 18.12, 16.59], [1.96, 19.46, 16.59], [1.96, 20.81, 18.54], [0.0, 16.68, 18.54], [0.0, 18.12, 20.5], [1.96, 19.46, 20.5], [1.96, 20.81, 22.45], [0.0, 16.68, 22.45], [3.91, 18.13, 24.41], [1.95, 19.47, 24.4], [1.95, 20.74, 26.42], [3.9, 16.66, 26.33], [3.9, 18.12, 28.26], [1.95, 19.47, 28.38], [3.88, 18.14, 51.08], [1.92, 16.39, 50.71], [3.88, 18.61, 48.51], [1.92, 15.9, 48.16], [3.88, 16.96, 45.47], [1.92, 14.23, 45.11], [3.88, 16.46, 42.87], [1.92, 14.74, 42.52], [3.88, 18.08, 39.86], [1.92, 16.35, 39.51], [3.88, 18.57, 37.26], [1.93, 15.85, 36.91], [3.88, 17.27, 34.71], [1.92, 14.48, 34.1], [3.9, 16.83, 30.23], [1.95, 15.11, 30.65], [3.88, 0.34, 51.08], [1.92, 20.84, 50.71], [3.88, 0.81, 48.51], [1.92, 20.35, 48.16], [3.88, 21.41, 45.47], [1.92, 18.68, 45.11], [3.88, 20.91, 42.87], [1.92, 19.19, 42.52], [3.88, 0.28, 39.86], [1.92, 20.8, 39.51], [3.88, 0.78, 37.26], [1.93, 20.3, 36.91], [3.89, 21.49, 34.18], [1.92, 18.8, 34.06], [3.89, 21.17, 31.56], [1.94, 19.43, 31.16], [3.88, 4.79, 51.08], [1.92, 3.05, 50.71], [3.88, 5.26, 48.51], [1.92, 2.55, 48.16], [3.88, 3.61, 45.47], [1.92, 0.89, 45.11], [3.88, 3.11, 42.87], [1.92, 1.39, 42.52], [3.88, 4.73, 39.86], [1.92, 3.01, 39.51], [3.88, 5.23, 37.26], [1.93, 2.5, 36.91], [3.88, 3.71, 34.29], [1.93, 0.98, 33.93], [3.89, 3.25, 31.73], [1.93, 1.51, 31.34], [3.88, 9.24, 51.08], [1.92, 7.49, 50.71], [3.88, 9.71, 48.51], [1.92, 7.0, 48.16], [3.88, 8.06, 45.47], [1.92, 5.33, 45.11], [3.88, 7.56, 42.87], [1.92, 5.84, 42.52], [3.88, 9.18, 39.86], [1.92, 7.45, 39.51], [3.88, 9.68, 37.26], [1.93, 6.95, 36.91], [3.88, 8.34, 34.23], [1.93, 5.43, 33.92], [3.89, 7.6, 31.64], [1.93, 5.83, 31.33], [3.88, 13.69, 51.08], [1.92, 11.94, 50.71], [3.88, 14.16, 48.51], [1.92, 11.45, 48.16], [3.88, 12.51, 45.47], [1.92, 9.78, 45.11], [3.88, 12.01, 42.87], [1.92, 10.29, 42.52], [3.88, 13.63, 39.86], [1.92, 11.9, 39.51], [3.88, 14.12, 37.26], [1.93, 11.4, 36.91], [3.88, 12.91, 34.63], [1.93, 10.04, 33.88], [3.89, 11.83, 30.56], [1.94, 10.03, 31.0]], "largest_force_eV_per_A": 0.037}, "notes_on_the_results": {"warnings": ["The joined cell has rearranged, moving an atom of S in SnS by 1.5 Å, and another search could end elsewhere.", "The comparison with measurements had no search of the whole zone, and took every spin–orbit shift from r²SCAN, so it doesn't test how the edges of SnS are found here."]}, "run_times": ["structure search with the learned potential PET-MAD and D3 (176 atoms): 288 s on 16 vCPUs (Intel Xeon).", "r²SCAN+rVV10 potentials and edges of a bulk crystal in our DFT code, 2 runs (4 to 8 atoms): 7 to 8 s each on 16 vCPUs (Intel Xeon).", "HSE06 band edges of a bulk crystal in our DFT code, 2 runs (4 to 8 atoms): 6 to 20 s each on 16 vCPUs (AMD EPYC, Intel Xeon).", "r²SCAN+rVV10 relaxation of a slab in our DFT code, 5 runs (80 to 176 atoms): 77 to 644 s each on 16 vCPUs (AMD EPYC).", "r²SCAN+rVV10 single point of a slab in our DFT code, 2 runs (176 atoms): 255 to 270 s each on 60 vCPUs (AMD EPYC, Intel Xeon).", "r²SCAN+rVV10 single point of a slab in our DFT code, 3 runs (80 to 96 atoms): 34 to 143 s each on 16 vCPUs (AMD EPYC).", "HSE06 band edges of Ga₂AsP, at listed points and over the zone, in our DFT code (4 atoms): 11 s on 16 vCPUs (Intel Xeon).", "HSE06 band edges of SnS, at listed points and over the zone, in our DFT code (8 atoms): 13 s on 16 vCPUs (AMD EPYC)."]}